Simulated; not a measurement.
{"property": "segregation of a dopant, solute or vacancy to a planar fault", "host": "SiC", "host_structure": "6H", "fault": "single Shockley stacking fault (4,2) on (0 0 0 1)", "guest": "interstitial H, at a charge of +1", "series": ["Interstitials at the single Shockley stacking fault (4,2) on (0 0 0 1) in 6H-SiC"], "definition": "A segregation energy is that of the cell with the guest at a site, less that with it at the reference, 12.3 Å from the fault's middle. A negative one means that the fault binds the guest. The fault's numbers are Zhdanov's, counted towards the Si face. The cell has a uniform background of opposite charge, and no free carriers. The record is for this charge alone, which needn't be the stable one. The fault is polar: in r²SCAN an electron's potential energy steps by +0 eV across it, as the height rises towards the cation face. So a positive guest lies 0.000 eV higher anywhere below the fault, until free carriers screen the step. Its energies are shifted to count from the crystal on the other side, with the repeated cell's own field taken out. Every method takes r²SCAN's step, so they agree more than they otherwise would.", "method": "r²SCAN, with plane waves and PAW, in a fixed periodic cell of 288 sites, in which the faults lie 30 Å apart and the guest 10.7 Å from its images. The learned potential PET-MAD, which knows no charge, relaxed 37 starts, in the empty spheres and bonds near the fault and far from it. r²SCAN relaxed every atom from 20 starts, among them the potential's lowest forms, shaken and without symmetry. The plane waves faded out smoothly about a cutoff of 510 eV, with Gaussian smearing of 0.01 eV, and energies are taken to zero width. The k-mesh was 2×2×1, shifted off Γ. The DFT code's search for lower electronic states ran on each final structure, and included magnetic ones. HSE06 and PBEsol repeated the main sites as single points on r²SCAN's structures, at 480 and 480 eV. The structures were scaled by 1.000 for PBEsol, which brings the pure host to that functional's own volume. There is no spin–orbit coupling, and no vibration or temperature. Neighbours are listed out to 2.30 Å, or to 1.22 times the nearest one's distance if that is more.", "known_errors": "No segregation energy has been checked against a measurement. Wider or longer cells moved ten guests' energies by 0.003 eV (3%) on average, and at most by 0.019. A search with about three times the starts, and harder shakes, changed one of 32 cases drawn at random by over 0.01 eV: an interstitial H, by 0.08. None of those guests had a lone pair.", "segregation_energy_on_the_lowest_site_found_near_the_fault's_middle_eV": {"r2SCAN": 0.0, "HSE06": 0.0, "PBEsol": 0.0}, "agreement": "Every method is within 0.01 of zero.", "sites": [{"height_ang": 0.32, "segregation_energy_eV": {"r2SCAN": 0.094}, "r2SCAN": {"neighbours_ang": "1 C at 1.111, 1 Si at 1.760, 1 C at 2.062, 2 Si at 2.085", "bader_charge_e": 0.06, "gap_on_a_mesh_that_misses_the_band_edges_eV": 2.12}}, {"height_ang": 1.88, "segregation_energy_eV": {"r2SCAN": 0.263}, "r2SCAN": {"neighbours_ang": "1 C at 1.109, 2 Si at 1.764, 2 C at 2.229", "bader_charge_e": -0.07, "gap_on_a_mesh_that_misses_the_band_edges_eV": 2.12}}, {"height_ang": -2.21, "segregation_energy_eV": {"r2SCAN": 0.053, "HSE06": 0.053, "PBEsol": 0.036}, "r2SCAN": {"neighbours_ang": "1 C at 1.111, 1 Si at 1.746, 1 C at 2.057, 2 Si at 2.090", "bader_charge_e": 0.04, "gap_on_a_mesh_that_misses_the_band_edges_eV": 2.1}}, {"height_ang": 3.32, "segregation_energy_eV": {"r2SCAN": 0.064}, "r2SCAN": {"neighbours_ang": "1 C at 1.109, 2 Si at 1.869, 2 C at 2.164, 1 Si at 2.184", "bader_charge_e": 0.09, "gap_on_a_mesh_that_misses_the_band_edges_eV": 2.3}}, {"height_ang": 4.58, "segregation_energy_eV": {"r2SCAN": 0.076}, "r2SCAN": {"neighbours_ang": "1 C at 1.112, 2 Si at 1.857, 2 C at 2.162, 1 Si at 2.190", "bader_charge_e": 0.11, "gap_on_a_mesh_that_misses_the_band_edges_eV": 2.29}}, {"height_ang": -4.77, "segregation_energy_eV": {"r2SCAN": 0.0, "HSE06": 0.0, "PBEsol": 0.0}, "r2SCAN": {"neighbours_ang": "1 C at 1.112, 1 Si at 1.720, 1 C at 2.047, 2 Si at 2.112", "bader_charge_e": -0.03, "gap_on_a_mesh_that_misses_the_band_edges_eV": 2.18}}, {"height_ang": -12.32, "role": "the reference", "stands_at_eV": 0.0, "r2SCAN": {"neighbours_ang": "1 C at 1.112, 1 Si at 1.721, 1 C at 2.047, 2 Si at 2.112", "bader_charge_e": -0.03, "gap_on_a_mesh_that_misses_the_band_edges_eV": 2.35}}, {"height_ang": 12.91, "segregation_energy_eV": {"r2SCAN": 0.05}, "r2SCAN": {"neighbours_ang": "1 C at 1.111, 1 Si at 1.760, 1 C at 2.062, 1 Si at 2.082, 1 Si at 2.088", "bader_charge_e": 0.06, "gap_on_a_mesh_that_misses_the_band_edges_eV": 2.33}}, {"height_ang": -14.3, "segregation_energy_eV": {"r2SCAN": 0.022}, "r2SCAN": {"neighbours_ang": "1 C at 1.109, 2 Si at 1.869, 2 C at 2.164, 1 Si at 2.184", "bader_charge_e": 0.1, "gap_on_a_mesh_that_misses_the_band_edges_eV": 2.39}}, {"height_ang": 14.47, "segregation_energy_eV": {"r2SCAN": 0.22}, "r2SCAN": {"neighbours_ang": "1 C at 1.109, 2 Si at 1.763, 2 C at 2.230", "bader_charge_e": -0.07, "gap_on_a_mesh_that_misses_the_band_edges_eV": 2.3}}], "clean_fault_r2SCAN": {"energy_mJ_per_m2": 2.3, "expansion_along_the_normal_ang": 0.0, "volume_for_each_site_ang3": 10.33}, "perfect_crystal_r2SCAN": {"space_group": "P6_3mc (186)", "unstrained_cell_to_which_the_indices_refer": {"a_ang": 3.079, "b_ang": 3.079, "c_ang": 15.107, "alpha": 90.0, "beta": 90.0, "gamma": 120.0}, "bulk_modulus_at_fixed_shape_and_sites_GPa": 227, "unstrained_gap_eV": 2.4}, "structures_r2SCAN": {"about": "The atoms are those nearest the guest, in Å from it, with z along the fault's normal.", "cell_ang": [[9.236, -5.332, 0.0], [0.0, 10.664, 0.0], [-1.539, -0.889, 30.214]], "at_a_height_of_-4.77_ang": ["H 0.000 0.000 0.000", "C -0.718 0.414 0.741", "Si -0.822 0.474 -1.435", "C 0.758 -0.438 -1.850", "Si 0.826 1.376 1.373", "Si -0.779 -1.405 1.373", "C 2.308 0.447 0.680", "C 0.767 -2.223 0.680", "Si 2.313 0.457 -1.217", "Si 0.760 -2.233 -1.217", "Si -2.325 1.342 1.287", "Si 2.314 -1.337 1.315", "C -0.778 2.250 -1.856", "C -2.338 -0.453 -1.856", "C 0.774 3.113 0.680", "C -2.309 -2.228 0.680", "Si 0.778 3.116 -1.211", "Si -2.310 -2.233 -1.211"], "at_the_reference": ["H 0.000 0.000 0.000", "C -0.717 -0.416 0.741", "Si -0.821 -0.477 -1.435", "C 0.759 0.436 -1.850", "Si -0.779 1.402 1.372", "Si 0.827 -1.379 1.372", "C 0.767 2.221 0.680", "C 2.309 -0.449 0.680", "Si 0.761 2.231 -1.217", "Si 2.314 -0.460 -1.217", "Si -2.325 -1.344 1.286", "Si 2.315 1.334 1.314", "C -2.337 0.450 -1.857", "C -0.777 -2.253 -1.857", "C -2.308 2.226 0.680", "C 0.775 -3.115 0.680", "Si -2.309 2.230 -1.212", "Si 0.779 -3.119 -1.212"]}, "run_times": ["r²SCAN relaxation of the perfect crystal, in the DFT code (12 atoms): 18 s on 8 vCPUs (AMD EPYC).", "r²SCAN relaxation of a fault, with single points of it and of the perfect crystal, in the DFT code, 2 runs (24 to 36 atoms): 71 to 81 s each on 16 vCPUs (AMD EPYC, Intel Xeon 6975P-C).", "a search of a guest's sites and forms on the learned potential PET-MAD (288 atoms): 509 s on 16 vCPUs (AMD EPYC).", "r²SCAN runs of the wide cell without a guest, in the DFT code, 2 runs (288 atoms): 16 to 174 s each on 16 vCPUs (AMD EPYC, AMD EPYC 9755).", "r²SCAN relaxation and single point of a guest at one site, in the DFT code, 20 runs (289 atoms): 284 to 1,246 s each on 16 vCPUs (AMD EPYC, Intel Xeon).", "HSE06 single points on r²SCAN's structures, in the DFT code (289 atoms): 3,147 s on 32 vCPUs (Intel Xeon).", "PBEsol search for the perfect crystal's volume, in the DFT code (12 atoms): 4 s on 8 vCPUs (AMD EPYC).", "PBEsol single points on r²SCAN's structures, in the DFT code, 3 runs (289 atoms): 111 to 245 s each on 16 vCPUs (Intel Xeon)."]}